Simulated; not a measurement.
{"formula": "HfNi6Sn", "space_group": "P4/mmm", "property": "orbital make-up of the electronic states", "method": {"name": "r²SCAN, with Löwdin's projections of the states", "program": "our DFT code", "known_error": "In our tests on 61 crystals, our DFT code and VASP agreed within 0.05 eV on a centre and 1 point on a share nine times in ten, but another choice of orbitals often changes a share by 10 to 60% of itself, and typically moves a centre by 0.1 eV, or by 0.3 for an early metal's d and 0.7 for a metal's p."}, "notes": ["Our DFT code projects the states on free atoms' orbitals, made orthogonal by Löwdin's method, and our own script averages over energy, so counts and shares are approximate.", "A shell's centre is the mean energy of the middle 80% of its filled states, over all its element's atoms, and its marks are the means around their 10% and 90% points. Its count includes its share of the bonds, so a formally empty shell has one too.", "Energies are from the Fermi level, and states are counted down to −12 eV, or −17 for Hf 5d, Sn 5s and Sn 5p. A shell may have gaps between its marks, so its centre is a mean and needn't be a level. Weight in a distant band can pull a mark far out, and the centre too.", "Densities of states are of both spins, and are converged to about 5%, except beside narrow peaks and in dips. Those at the Fermi level are averaged over about 0.1 eV, so beside a steep edge they take in its tail.", "The rest of the states lies in shells that aren't named, such as most elements' outer s, or in no orbital, as between the atoms. Most metals' empty p shells aren't projected on, so their neighbours' counts and shares take in part of that weight.", "These states are calculated without spin–orbit coupling, which would split Hf 5d and Sn 5p."], "structure": {"cell": {"a": 3.698, "c": 7.349}, "sites": [["Hf", "1a", 0, 0, 0], ["Ni", "1c", 0.5, 0.5, 0], ["Ni", "1d", 0.5, 0.5, 0.5], ["Ni", "4i", 0, 0.5, 0.2498], ["Sn", "1b", 0, 0, 0.5]], "relaxed_in": "r²SCAN", "starting_structure": "a guess, made by putting other elements into another crystal's structure, and relaxing or resizing it with learned potentials"}, "values": {"filled_shells": {"Hf 5d": {"electrons_per_atom": 3.3, "centre_eV": -3.16, "lower_mark_eV": -5.0, "upper_mark_eV": -1.3}, "Ni 3d": {"electrons_per_atom": 8.9, "centre_eV": -1.91, "lower_mark_eV": -3.5, "upper_mark_eV": -0.7}, "Sn 5s": {"electrons_per_atom": 1.4, "centre_eV": -8.67, "lower_mark_eV": -10.8, "upper_mark_eV": -3.0}, "Sn 5p": {"electrons_per_atom": 3.0, "centre_eV": -4.64, "lower_mark_eV": -7.1, "upper_mark_eV": -1.9}}, "states_at_the_fermi_level_per_eV_per_atom": 0.24, "mean_states_per_eV_per_atom_in_ranges_from_the_fermi_level": {"−1.5 to 0 eV": 1.87, "−0.3 to 0 eV": 0.67, "0 to 0.3 eV": 0.2, "0 to 1.5 eV": 0.44}, "shares_at_the_fermi_level_percent": {"Ni 3d": 70, "Sn 5p": 11, "Hf 5d": 5, "Sn 5s": 1, "the rest": 13}, "states_at_the_fermi_level_per_eV_per_atom_of_its_element": {"Hf 5d": 0.1, "Ni 3d": 0.22, "Sn 5s": 0.02, "Sn 5p": 0.21}}, "ground_state": {"method": "r²SCAN", "program": "our DFT code", "energy_above_hull_meV_per_atom": 8, "magnetic_order": "none"}, "notes_on_the_results": {"notes": ["Within 1.5 eV of the Fermi level the density of states, per eV and atom and averaged over about 0.1 eV, is highest (3.34) at −1.25 eV. It stays above half of that from −2.78 to −0.78 eV, which reaches beyond those 1.5 eV. Within 1.5 eV of the Fermi level it is lowest (0.20) at +0.20 eV."]}, "run_times": {"this_property": ["Our DFT code, r²SCAN single point with density of states (8 atoms, 500 k-points, 2,916-point k-mesh for the density of states): 20 s on 16 vCPUs (AMD EPYC)."]}}